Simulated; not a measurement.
{"formula": "AgPt2S4", "space_group": "P2/m", "property": "effective masses", "method": {"name": "r²SCAN without spin–orbit coupling or phonons, as the bare bands' conductivity masses, averaged over each edge's carriers at 300 K", "program": "The DFT code and BoltzTraP2 26.3.1"}, "notes": ["A carrier's mass is the harmonic mean over directions.", "The distance to the next band is the least at one k-point, among the states within 0.1 eV of the edge.", "Spin–orbit coupling on its heavy atoms can change the masses markedly.", "Coordinates of k are in the reciprocal axes of the conventional cell.", "The remaining notes are on the crystal's structure and ground state.", "r²SCAN puts Cu's and Ag's filled d levels too high, so such a compound's gap is typically 0.6 to 1.1 eV too narrow, and can close."], "caution": "Some of these results are doubtful; see the notes after them.", "structure": {"cell": {"a": 6.291, "b": 7.149, "c": 6.822, "beta": 117.3}, "sites": [["Ag", "2m", 0.2184, 0, 0.4045], ["Pt", "1b", 0, 0.5, 0], ["Pt", "1h", 0.5, 0.5, 0.5], ["Pt", "2j", 0.5, 0.2549, 0], ["S", "2m", 0.2537, 0, 0.7862], ["S", "2n", 0.229, 0.5, 0.7966], ["S", "4o", 0.3003, 0.2805, 0.2249]], "relaxed_in": "r²SCAN", "starting_structure": "a guess, made by putting other elements into another crystal's structure, and relaxing or resizing it with learned potentials"}, "values": {"electron_mass_mₑ": 0.33, "electron_masses_by_direction_mₑ": {"along b": 0.27, "at 11° from [101]": 0.29, "at 6° from [10−1]": 0.52}, "electron_density_of_states_mass_mₑ": 0.54, "effective_density_of_conduction_states_at_300_K_per_cm3": 9.9e+18, "conduction_bottom_at": "near k = (0.29, 0.5, 0.25)", "distance_to_the_next_conduction_band_eV": 0.21, "hole_mass_mₑ": 0.78, "hole_masses_by_direction_mₑ": {"at 18° from c": 0.4, "at 18° from the normal to the bc plane": 1.4, "along b": 1.6}, "hole_density_of_states_mass_mₑ": 0.98, "effective_density_of_valence_states_at_300_K_per_cm3": 2.4e+19, "valence_top_at": "zone-boundary point k = (0, 0.5, 0)", "distance_to_the_next_valence_band_eV": 0.54}, "ground_state": {"method": "r²SCAN", "program": "dft", "energy_above_hull_meV_per_atom": 0, "magnetic_order": "none"}, "notes_on_the_results": {"notes": ["The gap of these bands, 0.44 eV, is well under HSE06's with spin–orbit coupling, 1.12, so a light band's mass is probably too light."], "on_the_method": {"known_error": "These bands' gap is far from HSE06's, which our tests don't cover, and a light band's mass can then be off by a factor of two or more."}}, "run_times": {"this_property": ["r²SCAN single point with band energies, 6 runs (14 atoms, 96 k-points): from 10 s (bands at 64 k-points) to 25 s (bands at 284 k-points) on 16 vCPUs (AMD EPYC), summing to 1.7 min.", "BoltzTraP2, band interpolation and Boltzmann transport (14 atoms, 4 bands, 785 irreducible k-points): 24 s on 4 vCPUs (AMD EPYC).", "Together these used 29 vCPU-minutes."]}}